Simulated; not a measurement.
{"material": "amorphous Si₉₄Sr₆ oxide", "family": "silicate, aluminate and oxynitride glasses", "design": {"Al": 0, "Mg": 0, "Sr": 6, "La": 0, "Y": 0, "Sc": 0, "Ta": 0, "Ti": 0, "nitrogen": 0}, "nominal_atomic_percent": {"Si": 31.97, "Sr": 2.04, "O": 65.99}, "method": "One small cell of this glass, which a learned potential quenched from the melt. r²SCAN in the DFT code relaxed the atoms without spin, in a cell whose volume the potential had set, and HSE06 was run on the result. A gap lies between a cell's highest filled and lowest empty levels at Γ, so tail and defect states count. The formation energy is from the elements' crystals and O₂ and N₂ molecules, with no correction. The quench is many orders of magnitude faster than any real melt's, and the glass has no hydrogen or pores, so a deposited film may be denser or lighter. This composition may crystallise or unmix when it is really melted.", "check_against_measurements": "None of these values has been checked against measurements.", "atoms_in_the_cell": {"O": 53, "Si": 26, "Sr": 1}, "shows_crystalline_order": false, "formation_energy_ev_per_atom": -2.916, "r2scan_gap_ev": 4.586, "hse06_gap_ev": 5.673, "relaxation": {"converged": true, "steps": 6, "energy_change_ev": -0.095, "largest_force_left_ev_per_angstrom": 0.055}, "structure_from_the_learned_potential": {"cubic_cell_side_angstrom": 10.636, "positions_angstrom": {"O": [[10.288, 1.791, 7.209], [5.912, 3.975, 6.108], [1.772, 1.185, 8.581], [10.633, 5.498, 10.344], [5.776, 8.637, 7.984], [10.11, 8.058, 4.026], [6.132, 5.562, 3.883], [10.408, 8.695, 6.556], [6.017, 1.378, 6.306], [1.288, 2.21, 1.448], [8.47, 5.346, 2.406], [6.044, 2.737, 8.524], [3.92, 4.946, 4.733], [6.78, 2.033, 2.91], [10.441, 6.719, 1.753], [0.922, 6.493, 5.505], [10.417, 10.215, 8.726], [3.694, 7.529, 0.204], [8.165, 9.405, 7.886], [3.976, 2.591, 2.285], [4.751, 10.589, 4.564], [6.114, 6.291, 9.18], [8.088, 2.963, 6.945], [1.685, 9.05, 4.771], [3.752, 2.315, 5.396], [10.15, 4.099, 5.776], [3.698, 0.247, 6.997], [3.741, 7.074, 8.211], [0.377, 5.487, 7.836], [8.847, 8.852, 1.887], [1.491, 7.415, 9.317], [6.586, 0.23, 9.392], [5.535, 6.479, 6.422], [0.908, 9.161, 2.215], [8.975, 2.021, 4.669], [7.126, 8.418, 10.236], [2.023, 4.174, 6.259], [9.34, 1.492, 2.043], [3.476, 9.028, 2.921], [10.267, 1.829, 10.066], [4.94, 0.365, 1.893], [8.293, 5.936, 10.62], [9.861, 3.844, 1.201], [2.973, 9.482, 9.101], [2.237, 0.653, 3.276], [4.152, 1.175, 9.459], [6.057, 8.994, 2.775], [6.345, 6.59, 1.448], [7.673, 7.54, 3.718], [2.035, 3.301, 3.744], [7.999, 10.468, 3.686], [5.919, 2.272, 0.422], [9.691, 7.568, 8.81]], "Si": [[0.681, 5.09, 6.326], [0.229, 6.459, 9.118], [2.937, 3.659, 5.051], [4.825, 9.954, 3.092], [10.248, 8.157, 2.405], [9.549, 5.46, 1.009], [5.448, 1.9, 1.922], [4.528, 0.956, 5.82], [2.003, 9.683, 3.3], [7.677, 9.024, 3.027], [6.964, 6.804, 10.51], [8.293, 1.408, 3.304], [6.512, 2.771, 6.982], [7.239, 6.223, 2.86], [2.392, 2.163, 2.626], [5.698, 1.578, 9.607], [5.42, 5.278, 5.335], [6.911, 9.35, 8.902], [5.322, 7.071, 7.947], [0.157, 1.158, 8.654], [9.426, 2.679, 6.115], [3.013, 7.884, 9.458], [0.477, 8.049, 5.271], [10.331, 2.343, 1.006], [3.132, 0.326, 8.53], [9.713, 8.964, 8.0]], "Sr": [[3.992, 6.661, 2.257]]}}, "structure_relaxed_by_dft": {"cubic_cell_side_angstrom": 10.636, "positions_angstrom": {"O": [[10.287, 1.789, 7.213], [5.916, 3.983, 6.129], [1.781, 1.216, 8.555], [0.006, 5.498, 10.339], [5.767, 8.636, 8.015], [10.095, 8.077, 4.025], [6.146, 5.558, 3.908], [10.404, 8.702, 6.562], [6.029, 1.385, 6.299], [1.298, 2.22, 1.465], [8.458, 5.363, 2.417], [6.047, 2.737, 8.529], [3.926, 4.946, 4.766], [6.779, 2.009, 2.893], [10.447, 6.706, 1.764], [0.888, 6.483, 5.486], [10.447, 10.209, 8.727], [3.68, 7.573, 0.17], [8.17, 9.431, 7.899], [3.992, 2.598, 2.283], [4.766, 10.618, 4.539], [6.075, 6.304, 9.212], [8.092, 2.957, 6.963], [1.688, 9.025, 4.771], [3.759, 2.321, 5.404], [10.139, 4.096, 5.775], [3.709, 0.251, 6.983], [3.72, 7.07, 8.193], [0.361, 5.496, 7.831], [8.859, 8.85, 1.898], [1.471, 7.428, 9.309], [6.57, 0.226, 9.388], [5.546, 6.48, 6.445], [0.941, 9.109, 2.216], [8.977, 2.025, 4.671], [7.144, 8.413, 10.235], [2.007, 4.176, 6.261], [9.354, 1.486, 2.046], [3.498, 9.0, 2.931], [10.29, 1.83, 10.068], [4.9, 0.359, 1.868], [8.291, 5.959, 10.632], [9.858, 3.843, 1.213], [2.968, 9.49, 9.069], [2.262, 0.627, 3.259], [4.144, 1.178, 9.448], [6.094, 9.034, 2.75], [6.321, 6.594, 1.462], [7.66, 7.549, 3.736], [2.054, 3.293, 3.751], [8.017, 10.468, 3.707], [5.925, 2.255, 0.419], [9.676, 7.571, 8.81]], "Si": [[0.665, 5.091, 6.333], [0.21, 6.468, 9.117], [2.941, 3.664, 5.066], [4.831, 9.949, 3.073], [10.248, 8.143, 2.408], [9.543, 5.458, 1.003], [5.449, 1.874, 1.91], [4.545, 0.962, 5.812], [2.017, 9.652, 3.302], [7.701, 9.023, 3.046], [6.954, 6.809, 10.517], [8.304, 1.402, 3.306], [6.52, 2.769, 6.99], [7.231, 6.23, 2.873], [2.408, 2.152, 2.635], [5.689, 1.573, 9.598], [5.428, 5.285, 5.353], [6.914, 9.351, 8.914], [5.305, 7.076, 7.964], [0.172, 1.152, 8.654], [9.427, 2.674, 6.123], [2.993, 7.897, 9.423], [0.459, 8.045, 5.277], [10.343, 2.35, 1.004], [3.131, 0.335, 8.509], [9.711, 8.967, 8.008]], "Sr": [[3.913, 6.599, 2.134]]}}, "run_times": ["a learned potential's quench at 7 K/ps in LAMMPS, 4 melts to a run, 4 runs (400 atoms): 4,424 to 4,548 s each on 4 vCPUs (AMD EPYC).", "a learned potential's quench of 6 small cells in LAMMPS (79 atoms): 205 s on 4 vCPUs (AMD EPYC).", "r²SCAN relaxation, 6 runs (79 to 80 atoms): 18 to 76 s each on 16 vCPUs (AMD EPYC, Intel Xeon).", "r²SCAN single point, 6 runs (79 to 80 atoms): 7 to 29 s each on 16 vCPUs (AMD EPYC, Intel Xeon).", "HSE06 single point, 6 runs (79 to 80 atoms): 13 to 25 s each on 16 vCPUs (AMD EPYC, Intel Xeon)."]}